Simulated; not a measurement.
{"formula": "MgGa4", "space_group": "I4/mmm", "property": "orbital make-up of the electronic states", "method": {"name": "r²SCAN, with Löwdin's projections of the states", "program": "our DFT code", "known_error": "In our tests on 61 crystals, our DFT code and VASP agreed within 0.05 eV on a centre and 1 point on a share nine times in ten, but another choice of orbitals often changes a share by 10 to 60% of itself, and typically moves a centre by 0.1 eV, or by 0.3 for an early metal's d and 0.7 for a metal's p."}, "notes": ["Our DFT code projects the states on free atoms' orbitals, made orthogonal by Löwdin's method, and our own script averages over energy, so counts and shares are approximate.", "A shell's centre is the mean energy of the middle 80% of its filled states, over all its element's atoms, and its marks are the means around their 10% and 90% points. Its count includes its share of the bonds, so a formally empty shell has one too.", "Energies are from the Fermi level, and states are counted down to −17 eV. A shell may have gaps between its marks, so its centre is a mean and needn't be a level. Weight in a distant band can pull a mark far out, and the centre too.", "Densities of states are of both spins, and are converged to about 5%, except beside narrow peaks and in dips. Those at the Fermi level are averaged over about 0.1 eV, so beside a steep edge they take in its tail.", "The rest of the states lies in shells that aren't named, such as most elements' outer s, or in no orbital, as between the atoms. Most metals' empty p shells aren't projected on, so their neighbours' counts and shares take in part of that weight."], "values": {"filled_shells": {"Ga 4s": {"electrons_per_atom": 1.1, "centre_eV": -6.67, "lower_mark_eV": -10.7, "upper_mark_eV": -1.7}, "Ga 4p": {"electrons_per_atom": 2.3, "centre_eV": -4.07, "lower_mark_eV": -9.0, "upper_mark_eV": -1.0}}, "states_at_the_fermi_level_per_eV_per_atom": 0.31, "mean_states_per_eV_per_atom_in_ranges_from_the_fermi_level": {"−1.5 to 0 eV": 0.3, "−0.3 to 0 eV": 0.31, "0 to 0.3 eV": 0.29, "0 to 1.5 eV": 0.35}, "shares_at_the_fermi_level_percent": {"Ga 4p": 57, "Ga 4s": 25, "the rest": 18}, "states_at_the_fermi_level_per_eV_per_atom_of_its_element": {"Ga 4s": 0.098, "Ga 4p": 0.23}}, "structure": {"cell": {"a": 4.172, "c": 10.983}, "sites": [["Mg", "2a", 0, 0, 0], ["Ga", "4d", 0, 0.5, 0.25], ["Ga", "4e", 0, 0, 0.3905]], "relaxed_in": "r²SCAN", "starting_structure": "a guess, made by putting other elements into another crystal's structure, and relaxing or resizing it with learned potentials"}, "ground_state": {"method": "r²SCAN", "program": "our DFT code", "energy_above_hull_meV_per_atom": 94, "magnetic_order": "none"}, "notes_on_the_results": {"notes": ["Within 1.5 eV of the Fermi level the density of states, per eV and atom and averaged over about 0.1 eV, is highest (0.50) at +1.00 eV. Within 1.5 eV of the Fermi level it is lowest (0.24) at −0.65 eV."]}, "run_times": {"this_property": ["Our DFT code, r²SCAN single point with density of states (5 atoms, 9×9×9 k-mesh, 17×17×17 k-mesh for the density of states): 50 s on 4 vCPUs (Intel Xeon)."]}}